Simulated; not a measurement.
{"series": "Adsorption of OHx on bare tetragonal SrTiO₃(001), TiO₂-ended", "what_changes": "the number of H", "about": "These values are gathered from the members' own records, and the series may have further members that aren't given here. A pair of members is compared in the methods that have both. The methods disagree on it if two put it in opposite orders, each by more than any stated margin, and it's otherwise too close to tell if one is within that margin. Signs are counted likewise. A percentage is null where the mean size is within the margin. Agreement between methods doesn't show that they're right.", "quantities": [{"quantity": "adsorption energy, in eV", "methods_and_checks": ["Plane-wave PAW DFT, with one adsorbate in a periodic slab's cell. A learned potential proposed the poses, r²SCAN+rVV10 relaxed the best, and the other functionals took its lowest structure, which they relaxed again on metals and left as it was elsewhere, so another form may be lower in them. Each value is for the lowest structure found in which the adsorbate stays whole, counted from the clean slab and the free adsorbate, and is negative for binding. A member that reacted in every start, or in effect in its lowest structure, is missing. Reactions weren't searched for and no barrier was calculated, so a member with no remark on a lower product may be only metastable too. Members can also differ in their cell, as each one's coverage shows, and unlike surfaces in their slab's thickness and in how fully they're ended."], "members": [{"member": "O", "note": "0.8 per nm²; O bonded to the surface's Ti at 1.89 Å; its class is unchecked against measurements", "r²SCAN+rVV10": -2.61, "rev-vdW-DF2": -2.9, "RPBE-D3": -2.5, "HSE06-D3": -2.47, "ωB97M-V": -2.5}, {"member": "OH", "note": "0.8 per nm²; O bonded to the surface's Ti at 1.81 Å; this state may have a partly filled band, so its energy may depend more than usual on the coverage; its class is unchecked against measurements; its own record has a doubt", "r²SCAN+rVV10": -2.05, "rev-vdW-DF2": -2.39, "RPBE-D3": -2.18, "HSE06-D3": -1.33}, {"member": "H2O", "note": "0.8 per nm²; O bonded to the surface's Ti at 2.17 Å, hydrogen-bonded", "r²SCAN+rVV10": -1.01, "rev-vdW-DF2": -0.86, "RPBE-D3": -0.75, "HSE06-D3": -1.0, "ωB97M-V": -1.02}], "agreement": {"margin": 0.05, "all methods": {"on_each_member's_sign": {"agree": 3, "disagree": 0}, "on_each_pair's_order": {"agree": 3, "disagree": 0}}, "rev-vdW-DF2 against r²SCAN+rVV10": {"on_each_member's_sign": {"agree": 3, "disagree": 0}, "on_each_pair's_order": {"agree": 3, "disagree": 0}, "mean_difference": -0.16, "mean_absolute_difference_as_percent_of_the_mean_size": 13.8, "mean_absolute_difference_in_changes_between_members_as_percent_of_their_mean_size": 30.6}, "RPBE-D3 against r²SCAN+rVV10": {"on_each_member's_sign": {"agree": 3, "disagree": 0}, "on_each_pair's_order": {"agree": 3, "disagree": 0}, "mean_difference": 0.08, "mean_absolute_difference_as_percent_of_the_mean_size": 8.8, "mean_absolute_difference_in_changes_between_members_as_percent_of_their_mean_size": 24.4}, "HSE06-D3 against r²SCAN+rVV10": {"on_each_member's_sign": {"agree": 3, "disagree": 0}, "on_each_pair's_order": {"agree": 3, "disagree": 0}, "mean_difference": 0.29, "mean_absolute_difference_as_percent_of_the_mean_size": 15.3, "mean_absolute_difference_in_changes_between_members_as_percent_of_their_mean_size": 44.4}, "ωB97M-V against r²SCAN+rVV10": {"on_each_member's_sign": {"agree": 2, "disagree": 0}, "on_each_pair's_order": {"agree": 1, "disagree": 0}, "mean_difference": 0.05, "mean_absolute_difference_as_percent_of_the_mean_size": 3.3, "mean_absolute_difference_in_changes_between_members_as_percent_of_their_mean_size": 7.5}}}]}